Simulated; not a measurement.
{"title": "Ordered monolayers of R–COOH (R = phenyl) on bare TiC(100)", "method": "Plane-wave PAW DFT in VASP 6.6.1, at 0 K with no vibrations. rev-vdW-DF2 relaxed the structures, and r²SCAN+rVV10, optB88-vdW and BEEF-vdW are single points on those. The three vdW-DFs use VASP's recommended PAW datasets at 500 eV, and r²SCAN+rVV10 harder ones at 600 eV. The single points have real-space projectors, a dipole correction and on a metal a finer mesh of k-points than the relaxations. Smearing is Gaussian, of 0.15 eV on a metal and otherwise 0.03, and energies are extrapolated to none. At each density, rigid molecules with extended chains were packed from random starts, the learned potential PET-MAD-S with D3 relaxed and varied the best of those, and DFT relaxed the lowest few. The free molecule is the lowest of up to four conformers, with its chain extended. Further searches started with a ring lying flat on the face, and at each density also with an upright molecule beside it. That one had to stay bound to the face.", "known_errors": "This kind of calculation missed our marks against measured monolayers, each of which was compared at its measured density, or else at the one with the lowest energy per molecule. For 33 layers the change of work function was off by 0.5 to 0.6 eV (69 to 87%, by the functional), mostly too negative, which is about as poor as guessing one value. Only 8 of those were measured from a clean face, and there rev-vdW-DF2 was off by 0.4 eV (56%). The tilts of 22 were off by 23° (109%), mostly too large. The thicknesses of 13 were off by 18%, and the densities of 18 by 19%, both mostly too small. The energies are unchecked. A second, harder search of 55 random layers found a packing over 0.1 eV lower for 3 of them, by up to 0.3 eV (16%). It moved their changes of work function, which depend strongly on the packing, by about 0.14 eV (12%) on average, and by up to 1.6 eV. Finer k-points moved 16 layers' energies by at most 0.02 eV (0.3% on average). The layer is a perfect crystal with at most three molecules in its cell, on a flat face. So small a cell can space the heads unevenly, which overstates a layer's crowding. A real layer has disordered chains, domains and pinholes, and may rebuild the face, as thiolates do on Cu, Ag and Au by binding adatoms. The search started from the stated form of the head, with acidic protons free to move, so another form may be lower. No barrier to forming the layer, or to its falling apart, was calculated. The energies leave out the entropy that a gas loses on binding, and any solvent, so they don't by themselves say which density forms. ", "face": {"name": "bare TiC(100)", "made": "The slab was cut from the bulk crystal, with 4 atomic layers. The lowest 2 are held at the bulk's places. It keeps the lattice constants of r²SCAN+rVV10, and was relaxed again in each layer's own cell.", "known_error": "This slab is thin: with four more planes, two layers' changes of work function moved by 0.10 and 0.06 eV (5 and 19%), and the energy moved by at most 0.05 eV (4%)."}, "molecule": {"formula": "C₇H₆O₂", "smiles": "OC(=O)c1ccccc1", "R": "phenyl"}, "equation": "R–COOH → RCOO* + ½ H₂", "notation": "* marks what is on the face, and a negative energy is downhill from the clean face and the gas. A tilt is from the face's normal, and the thickness runs from the clean face's highest atom to each molecule's highest, both other than H, and is averaged over the cell's molecules. The change of work function is that of the vacuum level over the face, against that under the slab.", "layers": [{"molecules_per_nm²": 4.29, "area_per_molecule_Å²": 23.3, "molecules_in_the_cell": 2, "k_points": "4×10", "energy_of_the_equation_per_molecule_eV": {"rev-vdW-DF2": -1.36, "r²SCAN+rVV10": -1.44, "optB88-vdW": -1.65, "BEEF-vdW": -1.08}, "energy_per_area_in_rev-vdW-DF2_eV_per_nm²": -5.8, "change_of_work_function_eV": {"rev-vdW-DF2": -0.79, "r²SCAN+rVV10": -0.78, "optB88-vdW": -0.76, "BEEF-vdW": -0.65}, "work_function_of_the_clean_slab_eV": {"rev-vdW-DF2": 4.68, "r²SCAN+rVV10": 4.55, "optB88-vdW": 4.69, "BEEF-vdW": 4.65}, "tilt_of_each_tail_degrees": [8, 4], "thickness_Å": 6.9, "each_molecule's_bonds_to_the_face_Å": ["O–Ti 2.05, O–Ti 2.06", "O–Ti 2.05, O–Ti 2.06"], "packings_relaxed_with_the_potential": 80, "DFT's_other_packings_above_it_eV_per_molecule": [0.03, 0.06]}, {"molecules_per_nm²": 3.57, "area_per_molecule_Å²": 28.0, "molecules_in_the_cell": 1, "k_points": "6×10", "energy_of_the_equation_per_molecule_eV": {"rev-vdW-DF2": -1.3, "r²SCAN+rVV10": -1.38, "optB88-vdW": -1.57, "BEEF-vdW": -1.07}, "energy_per_area_in_rev-vdW-DF2_eV_per_nm²": -4.7, "change_of_work_function_eV": {"rev-vdW-DF2": -0.77, "r²SCAN+rVV10": -0.76, "optB88-vdW": -0.75, "BEEF-vdW": -0.63}, "work_function_of_the_clean_slab_eV": {"rev-vdW-DF2": 4.68, "r²SCAN+rVV10": 4.56, "optB88-vdW": 4.7, "BEEF-vdW": 4.66}, "tilt_of_each_tail_degrees": [3], "thickness_Å": 6.9, "each_molecule's_bonds_to_the_face_Å": ["O–Ti 2.05, O–Ti 2.06"], "packings_relaxed_with_the_potential": 58}, {"molecules_per_nm²": 3.06, "area_per_molecule_Å²": 32.7, "molecules_in_the_cell": 2, "k_points": "4×6", "energy_of_the_equation_per_molecule_eV": {"rev-vdW-DF2": -1.25, "r²SCAN+rVV10": -1.35, "optB88-vdW": -1.51, "BEEF-vdW": -0.94}, "energy_per_area_in_rev-vdW-DF2_eV_per_nm²": -3.8, "change_of_work_function_eV": {"rev-vdW-DF2": -0.74, "r²SCAN+rVV10": -0.73, "optB88-vdW": -0.72, "BEEF-vdW": -0.61}, "work_function_of_the_clean_slab_eV": {"rev-vdW-DF2": 4.69, "r²SCAN+rVV10": 4.55, "optB88-vdW": 4.7, "BEEF-vdW": 4.65}, "tilt_of_each_tail_degrees": [3, 2], "thickness_Å": 6.9, "each_molecule's_bonds_to_the_face_Å": ["O–Ti 2.05, O–Ti 2.05", "O–Ti 2.05, O–Ti 2.05"], "packings_relaxed_with_the_potential": 75, "DFT's_other_packings_above_it_eV_per_molecule": [0.01, 0.03]}], "between_the_densities": {"molecules_per_nm²_with_the_lowest_energy_per_molecule": {"rev-vdW-DF2": 4.29, "r²SCAN+rVV10": 4.29, "optB88-vdW": 4.29, "BEEF-vdW": 4.29}, "one_density_is_within_0.05_eV_of_the_lowest_in_every_method": true, "energy_of_each_added_molecule_eV": {"from 3.06 to 3.57 per nm²": {"rev-vdW-DF2": -1.6, "r²SCAN+rVV10": -1.6, "optB88-vdW": -1.9, "BEEF-vdW": -1.9}, "from 3.57 to 4.29 per nm²": {"rev-vdW-DF2": -1.7, "r²SCAN+rVV10": -1.7, "optB88-vdW": -2.1, "BEEF-vdW": -1.1}}, "note": "An added molecule's energy is a small difference between two layers, which magnifies their errors several times."}, "structure_of_one_layer": {"molecules_per_nm²": 4.29, "cell_Å": [[-0.0, 11.016, 0.0], [-4.237, -0.847, 0.0], [0.0, 0.0, 30.0]], "atoms_Å": ["Ti -0.42 2.12 1.00 held", "C -2.54 1.69 1.00 held", "Ti -2.54 1.69 3.16 held", "C -0.42 2.12 3.16 held", "Ti -0.43 2.12 5.33", "C -2.53 1.70 5.31", "Ti -2.53 1.69 7.54", "C -3.02 3.85 7.44", "Ti -2.97 3.81 1.00 held", "C -0.85 4.24 1.00 held", "Ti -0.85 4.24 3.16 held", "C -2.97 3.81 3.16 held", "Ti -2.96 3.80 5.32", "C -0.85 4.23 5.30", "Ti -0.85 4.25 7.54", "C -1.28 6.36 7.47", "Ti -3.81 8.05 1.00 held", "C -1.69 8.47 1.00 held", "Ti -1.69 8.47 3.16 held", "C -3.81 8.05 3.16 held", "Ti -3.81 8.07 5.32", "C -1.70 8.48 5.30", "Ti -1.69 8.46 7.54", "C -2.09 -0.38 7.44", "Ti -2.12 -0.42 1.00 held", "C 0.00 0.00 1.00 held", "Ti 0.00 0.00 3.16 held", "C -2.12 -0.42 3.16 held", "Ti -2.12 -0.43 5.33", "C 0.01 -0.00 5.31", "Ti 0.01 0.01 7.54", "C -0.38 2.09 7.44", "Ti -1.27 6.36 1.00 held", "C -3.39 5.93 1.00 held", "Ti -3.39 5.93 3.16 held", "C -1.27 6.36 3.16 held", "Ti -1.27 6.36 5.31", "C -3.39 5.93 5.30", "Ti -3.40 5.93 7.37", "C -3.84 8.00 7.44", "O -2.33 2.05 9.55", "C -1.78 3.04 10.14", "O -1.12 3.96 9.54", "C -1.94 3.16 11.62", "C -2.54 2.11 12.34", "C -2.69 2.22 13.72", "C -2.27 3.38 14.38", "C -1.70 4.43 13.66", "C -1.53 4.32 12.28", "H -2.88 1.22 11.81", "H -3.16 1.41 14.28", "H -2.41 3.47 15.46", "H -1.36 5.33 14.18", "H -1.06 5.12 11.70", "O -2.05 8.64 9.56", "C -3.00 9.25 10.15", "O -3.90 9.93 9.55", "C -3.08 9.16 11.63", "C -4.05 9.90 12.32", "C -4.12 9.84 13.71", "C -3.23 9.02 14.42", "C -2.28 8.27 13.73", "C -2.20 8.34 12.34", "H -4.75 10.53 11.75", "H -4.89 10.41 14.24", "H -3.29 8.96 15.51", "H -1.57 7.65 14.28", "H -1.44 7.78 11.79"]}, "run_times": ["rev-vdW-DF2 relaxation of a molecule in VASP, with the learned potential PET-MAD-S choosing the steps (15 atoms): 346 s on 32 vCPUs (AMD EPYC).", "single points of a molecule in VASP, in rev-vdW-DF2, optB88-vdW, BEEF-vdW (15 atoms): 244 s on 32 vCPUs (AMD EPYC).", "single points of a molecule in VASP, in r²SCAN+rVV10 (15 atoms): 182 s on 32 vCPUs (AMD EPYC).", "rev-vdW-DF2 relaxation of a molecule in VASP, with the learned potential PET-MAD-S choosing the steps (2 atoms): 160 s on 8 vCPUs (AMD EPYC).", "single points of a molecule in VASP, in rev-vdW-DF2, optB88-vdW, BEEF-vdW (2 atoms): 206 s on 8 vCPUs (AMD EPYC).", "single points of a molecule in VASP, in r²SCAN+rVV10 (2 atoms): 183 s on 8 vCPUs (AMD EPYC).", "search over packings with the learned potential PET-MAD-S and D3, 5 runs (68 to 84 atoms): 276 to 452 s each on 32 vCPUs (AMD EPYC, Intel Xeon).", "rev-vdW-DF2 relaxation in VASP, with the learned potential PET-MAD-S choosing the steps, 8 runs (56 to 84 atoms): 650 to 2,047 s each on 32 vCPUs (AMD EPYC).", "rev-vdW-DF2 relaxation in VASP, with the learned potential PET-MAD-S choosing the steps, 6 runs (24 to 40 atoms): 631 to 3,436 s each on 16 vCPUs (AMD EPYC, Intel Xeon).", "single points in VASP, in rev-vdW-DF2, optB88-vdW, BEEF-vdW, 4 runs (56 to 84 atoms): 1,370 to 3,668 s each on 32 vCPUs (AMD EPYC).", "single points in VASP, in rev-vdW-DF2, optB88-vdW, BEEF-vdW, 4 runs (24 to 40 atoms): 707 to 3,086 s each on 16 vCPUs (AMD EPYC, Intel Xeon).", "single points in VASP, in r²SCAN+rVV10, 6 runs (24 to 84 atoms): 1,459 to 6,137 s each on 32 vCPUs (AMD EPYC, Intel Xeon).", "single points in VASP, in rev-vdW-DF2, with spin, 2 runs (68 to 84 atoms): 334 to 1,148 s each on 32 vCPUs (AMD EPYC).", "search over packings with the learned potential PET-MAD-S and D3, 2 runs (38 atoms): 189 to 212 s each on 16 vCPUs (AMD EPYC, Intel Xeon).", "single points in VASP, in rev-vdW-DF2, with spin (38 atoms): 608 s on 16 vCPUs (AMD EPYC)."]}